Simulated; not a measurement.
{"title": "Ordered monolayers of R–COOH (R = ethyl) on bare RuAl(110)", "method": "Plane-wave PAW DFT in VASP 6.6.1, at 0 K with no vibrations. rev-vdW-DF2 relaxed the structures, and r²SCAN+rVV10, optB88-vdW and BEEF-vdW are single points on those. The three vdW-DFs use VASP's recommended PAW datasets at 500 eV, and r²SCAN+rVV10 harder ones at 600 eV. The single points have real-space projectors, a dipole correction and on a metal a finer mesh of k-points than the relaxations. Smearing is Gaussian, of 0.15 eV on a metal and otherwise 0.03, and energies are extrapolated to none. At each density, rigid molecules with extended chains were packed from random starts, the learned potential PET-MAD-S with D3 relaxed and varied the best of those, and DFT relaxed the lowest few. The free molecule is the lowest of up to four conformers, with its chain extended.", "known_errors": "This kind of calculation missed our marks against measured monolayers, each of which was compared at its measured density, or else at the one with the lowest energy per molecule. For 33 layers the change of work function was off by 0.5 to 0.6 eV (69 to 87%, by the functional), mostly too negative, which is about as poor as guessing one value. Only 8 of those were measured from a clean face, and there rev-vdW-DF2 was off by 0.4 eV (56%). The tilts of 22 were off by 23° (109%), mostly too large. The thicknesses of 13 were off by 18%, and the densities of 18 by 19%, both mostly too small. The energies are unchecked. A second, harder search of 55 random layers found a packing over 0.1 eV lower for 3 of them, by up to 0.3 eV (16%). It moved their changes of work function, which depend strongly on the packing, by about 0.14 eV (12%) on average, and by up to 1.6 eV. Finer k-points moved 16 layers' energies by at most 0.02 eV (0.3% on average). The layer is a perfect crystal with at most three molecules in its cell, on a flat face. So small a cell can space the heads unevenly, which overstates a layer's crowding. A real layer has disordered chains, domains and pinholes, and may rebuild the face, as thiolates do on Cu, Ag and Au by binding adatoms. The search started from the stated form of the head, with acidic protons free to move, so another form may be lower. No barrier to forming the layer, or to its falling apart, was calculated. The energies leave out the entropy that a gas loses on binding, and any solvent, so they don't by themselves say which density forms. ", "face": {"name": "bare RuAl(110)", "made": "The slab was cut from the bulk crystal, with 4 atomic layers. The lowest 2 are held at the bulk's places. It keeps the lattice constants of r²SCAN+rVV10, and was relaxed again in each layer's own cell.", "caveat": "In r²SCAN+rVV10 this slab is slightly lower with weak magnetic moments, which may be an artefact of the functional."}, "molecule": {"formula": "C₃H₆O₂", "smiles": "OC(=O)CC", "R": "ethyl"}, "equation": "R–COOH → RCOO* + ½ H₂", "notation": "* marks what is on the face, and a negative energy is downhill from the clean face and the gas. A tilt is from the face's normal, and the thickness runs from the clean face's highest atom to each molecule's highest, both other than H, and is averaged over the cell's molecules. The change of work function is that of the vacuum level over the face, against that under the slab.", "layers": [{"molecules_per_nm²": 5.32, "area_per_molecule_Å²": 18.8, "molecules_in_the_cell": 2, "k_points": "5×10", "energy_of_the_equation_per_molecule_eV": {"rev-vdW-DF2": -1.48, "r²SCAN+rVV10": -1.54, "optB88-vdW": -1.68, "BEEF-vdW": -1.15}, "energy_per_area_in_rev-vdW-DF2_eV_per_nm²": -7.9, "change_of_work_function_eV": {"rev-vdW-DF2": -1.49, "r²SCAN+rVV10": -1.55, "optB88-vdW": -1.45, "BEEF-vdW": -1.38}, "work_function_of_the_clean_slab_eV": {"rev-vdW-DF2": 4.94, "r²SCAN+rVV10": 4.81, "optB88-vdW": 4.92, "BEEF-vdW": 4.91}, "thickness_Å": 4.3, "each_molecule's_bonds_to_the_face_Å": ["O–Al 1.90, O–Ru 2.13", "O–Al 1.91, O–Ru 2.12"], "packings_relaxed_with_the_potential": 80, "DFT's_other_packings_above_it_eV_per_molecule": [0.04, 0.05]}, {"molecules_per_nm²": 3.99, "area_per_molecule_Å²": 25.1, "molecules_in_the_cell": 1, "k_points": "9×9", "energy_of_the_equation_per_molecule_eV": {"rev-vdW-DF2": -1.43, "r²SCAN+rVV10": -1.48, "optB88-vdW": -1.55, "BEEF-vdW": -1.14}, "energy_per_area_in_rev-vdW-DF2_eV_per_nm²": -5.7, "change_of_work_function_eV": {"rev-vdW-DF2": -1.2, "r²SCAN+rVV10": -1.18, "optB88-vdW": -1.14, "BEEF-vdW": -1.02}, "work_function_of_the_clean_slab_eV": {"rev-vdW-DF2": 4.95, "r²SCAN+rVV10": 4.81, "optB88-vdW": 4.92, "BEEF-vdW": 4.91}, "thickness_Å": 4.8, "each_molecule's_bonds_to_the_face_Å": ["O–Ru 2.11, O–Ru 2.11"], "packings_relaxed_with_the_potential": 60, "DFT's_other_packings_above_it_eV_per_molecule": [0.0, 0.07]}, {"molecules_per_nm²": 3.19, "area_per_molecule_Å²": 31.3, "molecules_in_the_cell": 2, "k_points": "4×8", "energy_of_the_equation_per_molecule_eV": {"rev-vdW-DF2": -1.44, "r²SCAN+rVV10": -1.5, "optB88-vdW": -1.56, "BEEF-vdW": -1.13}, "energy_per_area_in_rev-vdW-DF2_eV_per_nm²": -4.6, "change_of_work_function_eV": {"rev-vdW-DF2": -1.06, "r²SCAN+rVV10": -1.05, "optB88-vdW": -1.01, "BEEF-vdW": -0.91}, "work_function_of_the_clean_slab_eV": {"rev-vdW-DF2": 4.94, "r²SCAN+rVV10": 4.82, "optB88-vdW": 4.92, "BEEF-vdW": 4.91}, "thickness_Å": 4.6, "each_molecule's_bonds_to_the_face_Å": ["O–Ru 2.11, O–Ru 2.11", "O–Ru 2.11, O–Ru 2.12"], "packings_relaxed_with_the_potential": 80, "DFT's_other_packings_above_it_eV_per_molecule": [0.03, 0.03]}], "between_the_densities": {"molecules_per_nm²_with_the_lowest_energy_per_molecule": {"rev-vdW-DF2": 5.32, "r²SCAN+rVV10": 5.32, "optB88-vdW": 5.32, "BEEF-vdW": 5.32}, "one_density_is_within_0.05_eV_of_the_lowest_in_every_method": true, "energy_of_each_added_molecule_eV": {"from 3.19 to 3.99 per nm²": {"rev-vdW-DF2": -1.4, "r²SCAN+rVV10": -1.4, "optB88-vdW": -1.5, "BEEF-vdW": -1.2}, "from 3.99 to 5.32 per nm²": {"rev-vdW-DF2": -1.7, "r²SCAN+rVV10": -1.7, "optB88-vdW": -2.1, "BEEF-vdW": -1.2}}, "note": "An added molecule's energy is a small difference between two layers, which magnifies their errors several times."}, "structure_of_one_layer": {"molecules_per_nm²": 5.32, "cell_Å": [[8.93, 0.0, 0.0], [0.0, 4.21, 0.0], [0.0, 0.0, 30.0]], "atoms_Å": ["Ru 5.95 2.10 1.00 held", "Al 4.47 0.00 1.00 held", "Ru 2.98 0.00 3.10 held", "Al 4.47 2.10 3.10 held", "Ru 2.95 2.11 5.22", "Al 4.46 -0.00 5.18", "Ru 2.97 -0.01 7.32", "Al 4.46 2.11 7.26", "Ru 0.00 2.10 1.00 held", "Al 7.44 0.00 1.00 held", "Ru 5.95 0.00 3.10 held", "Al 7.44 2.10 3.10 held", "Ru 5.98 2.10 5.23", "Al 7.41 -0.00 5.16", "Ru 5.96 0.01 7.32", "Al 7.43 2.11 7.56", "Ru 2.98 2.10 1.00 held", "Al 1.49 0.00 1.00 held", "Ru 0.00 0.00 3.10 held", "Al 1.49 2.10 3.10 held", "Ru -0.00 2.10 5.29", "Al 1.52 0.00 5.17", "Ru -0.01 -0.00 7.15", "Al 1.50 2.11 7.54", "O 1.39 1.83 9.41", "C 2.08 0.92 10.03", "O 2.88 0.13 9.45", "C 1.83 0.77 11.51", "C 0.42 0.18 11.72", "H 1.89 1.77 11.98", "H 2.60 0.13 11.94", "H 0.20 0.08 12.79", "H -0.33 0.83 11.25", "H 0.35 -0.81 11.24", "O 7.40 2.29 9.46", "C 6.58 3.09 10.04", "O 5.92 3.99 9.42", "C 6.28 2.91 11.51", "C 4.89 2.28 11.65", "H 6.30 3.89 12.00", "H 7.06 2.27 11.96", "H 4.63 2.13 12.71", "H 4.13 2.93 11.18", "H 4.85 1.30 11.14"]}, "run_times": ["rev-vdW-DF2 relaxation of a molecule in VASP, with the learned potential PET-MAD-S choosing the steps, 2 runs (11 atoms): 170 to 171 s each on 32 vCPUs (AMD EPYC, Intel Xeon).", "single points of a molecule in VASP, in rev-vdW-DF2, optB88-vdW, BEEF-vdW (11 atoms): 216 s on 32 vCPUs (AMD EPYC).", "single points of a molecule in VASP, in r²SCAN+rVV10 (11 atoms): 245 s on 32 vCPUs (AMD EPYC).", "rev-vdW-DF2 relaxation of a molecule in VASP, with the learned potential PET-MAD-S choosing the steps (2 atoms): 160 s on 8 vCPUs (AMD EPYC).", "single points of a molecule in VASP, in rev-vdW-DF2, optB88-vdW, BEEF-vdW (2 atoms): 206 s on 8 vCPUs (AMD EPYC).", "single points of a molecule in VASP, in r²SCAN+rVV10 (2 atoms): 183 s on 8 vCPUs (AMD EPYC).", "search over packings with the learned potential PET-MAD-S and D3, 2 runs (44 to 60 atoms): 259 to 289 s each on 32 vCPUs (AMD EPYC, Intel Xeon).", "rev-vdW-DF2 relaxation in VASP, with the learned potential PET-MAD-S choosing the steps, 15 runs (16 to 44 atoms): 427 to 2,132 s each on 16 vCPUs (AMD EPYC, Intel Xeon).", "single points in VASP, in rev-vdW-DF2, optB88-vdW, BEEF-vdW, 10 runs (16 to 44 atoms): 752 to 3,586 s each on 16 vCPUs (AMD EPYC, Intel Xeon).", "single points in VASP, in r²SCAN+rVV10, 6 runs (16 to 60 atoms): 1,149 to 3,497 s each on 32 vCPUs (AMD EPYC, Intel Xeon).", "single points in VASP, in rev-vdW-DF2, with spin, 2 runs (26 to 44 atoms): 644 to 886 s each on 16 vCPUs (AMD EPYC).", "search over packings with the learned potential PET-MAD-S and D3 (26 atoms): 159 s on 16 vCPUs (AMD EPYC).", "rev-vdW-DF2 relaxation in VASP, with the learned potential PET-MAD-S choosing the steps, 3 runs (60 atoms): 790 to 1,614 s each on 32 vCPUs (AMD EPYC).", "single points in VASP, in rev-vdW-DF2, optB88-vdW, BEEF-vdW, 2 runs (60 atoms): 3,298 to 3,932 s each on 32 vCPUs (AMD EPYC).", "single points in VASP, in rev-vdW-DF2, with spin (60 atoms): 724 s on 32 vCPUs (Intel Xeon)."]}